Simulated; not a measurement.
{"film": "amorphous In–Zn oxide (In:Zn = 1:2)", "defect": "an oxygen vacancy", "series": "Oxygen vacancies in amorphous In–Zn oxide (In:Zn = 1:2), from site to site", "method": "Plane-wave PAW DFT in our DFT code, at the one k-point (¼, ¼, ¼) and at the film's own fixed lattice. r²SCAN found the structures, with the middle of a smooth cutoff at 330 eV in the searches and then at 540 eV. HSE06, DD-PBE0 and HISS are single points at those structures, at 510 eV. DD-PBE0 has 1/ε∞ = 0.249 of exact exchange, by the film's calculated ε∞, and HISS is a double range-separated hybrid. An even number of electrons was relaxed without spin, and then tested for a lower magnetic state in r²SCAN, but in the hybrids only at saddles with a narrow gap. \"HSE06, relaxed\" is no single point, but has each structure converged again in HSE06. At each charge DFT relaxed starting structures about the site, and for a full shell that stayed there a learned potential proposed more. The lowest form at the site was taken, which needn't be the lowest in the cell. Where hops were searched, it then settled, step by step, into any lower minimum that it reaches with its electrons kept, either over less than 0.2 eV or, if that minimum is no hop away, by a way no higher than its lowest hop. Values are for the settled form unless they say otherwise. A vacancy lies at that O site of the perfect film which is left over when all O are matched to those by the least movement, so it can move while trapped electrons stay on some of the same metals. An ionised one often settles at another site, and its main level then includes that move. Annealing, which wasn't done, would let an ionised one find lower sites and the glass close up further about it, and so raise its levels. A hop moves an O or H by over 1.5 Å to another site, or changes what an H is bonded to. It keeps any trapped electrons at every minimum and saddle on its way, and in r²SCAN has a barrier back of at least 0.15 eV. Its barrier is r²SCAN's highest saddle over the start, with no zero-point energy or correction for images. Where it has several, those within 0.1 eV of that one were tested too, and some lower ones, as where its prefactor is large. Its rate adds the waiting time over any of them that lengthens the wait by a quarter or more in some method. An untested one may still be the slowest. A rate is along that one way, and counts no time in any minimum but the start. A hop's end may fall further. A single hop may be undone, so these aren't the activation energies of diffusion. Climbing-image nudged elastic bands (NEBs) ran towards the likeliest neighbouring minima. A saddle was sought at each hump, and any that converged was relaxed down both sides, until saddles, or NEBs with no hump, joined the two ends, or a few rounds had run. The lowest hops found are given, with each sort of end in turn. Rates are from harmonic transition-state theory with quantum modes and no thermal expansion, times Skodje and Truhlar's tunnelling factor for a parabolic barrier. A prefactor is one saddle's rate divided by exp(−barrier/kT), so it includes the zero-point energy, which the barrier leaves out. Every method's rate has r²SCAN's prefactor, in which any other mode within 15 cm⁻¹ of zero counts as 15. The modes are the whole cell's, at the lower cutoff. Structures and charges are r²SCAN's. In, Ga and Zn count as bonded to O within 2.65, 2.35 and 2.5 Å, and to H within 2.45, 2.2 and 2.25. A bond to O is broken or made if it passes that by 0.15 Å on both sides. Coordinates are in Å from the O, the vacant site, the H or the middle of two H.", "film's_making": "The film is modelled by 7 cubic, periodic and stoichiometric cells of 156 atoms, with no surface and no hydrogen of their own. A learned potential cooled each from a melt, at 10 K/ps from 1,900 to 700 K, at no pressure. 1 more of this film's cells was dropped for beginning to crystallise. r²SCAN relaxed the cells to zero pressure, though a cube keeps a shear stress of about 1 GPa, and aged them: it put a vacancy (neutral, and +2) or a proton at each O, or a hydride beside each metal atom, relaxed, undid that and relaxed again, and kept any form that was over 0.04 eV lower with no O–O or metal–metal bond. A wider search can still find lower ones. A sputtered or ALD film isn't made so, and its structure may differ.", "known_errors": "At 34 sites r²SCAN's search was repeated with twice the effort and another seed. Of their 50 lowest barriers, 37 stayed within 0.05 eV. The rest moved by a median of 24%, and three several-fold, mostly as the defect began in another form. At the full cutoff and with opposite finite differences, 12 hops' r²SCAN prefactors moved by 0.08 of a decade (root mean square; 20%), but the harmonic approximation itself wasn't tested. Converged again in cells eight times as large, in r²SCAN at the lower cutoff, 61 barriers moved by 0.10 eV (root mean square; 12% of their mean), and most where the defect rearranges the film widely. Nine more had saddles whose filled level lay over r²SCAN's conduction edge or within 0.3 eV of it, and at least four of those ionised. Even with their electrons kept at the defect, the nine fell by 25% on average (17% in HSE06 at those structures), and two by over 75%. At the same structures, 31 r²SCAN barriers differed in VASP by 0.05 eV (root mean square; 6%). Against the RPA at the same structures, 36 barriers of defects with H were on average 12% lower in r²SCAN, and 7 to 8% in HSE06 and DD-PBE0, while HISS's scattered by 12%. For 24 of bare vacancies, the root mean square difference was 5% in HSE06 and DD-PBE0, 10% in r²SCAN and 14% in HISS. ", "lab_check": "We found no measured barrier or rate that is known to be this defect's, so these values are unchecked. Models of films' anneals and transistors' drift that were built on like calculations have missed their tests against measurements.", "cell": {"atoms": "In24 Zn48 O84", "side_Å": 12.44, "film's_density_g/cm³": 6.17}, "site": "cell 3, site 97 (In2Zn2), an O that was chosen at random, apart from its cell's others, but its defect then led to a lower form of the cell, in which it needn't be a typical one", "charges": [{"charge": "+2", "start": {"vacant_O_site_in_the_perfect_film,_which_isn't_the_chosen_one": {"its_metals_(and_how_many_O_each_has)": "Zn at 2.01 Å (4 O), Zn at 2.06 Å (4 O), In at 2.15 Å (5 O), In at 2.17 Å (6 O)", "Bader_charge_e": -1.29, "electron's_potential_energy_over_the_mean_at_O_eV": -0.08}}, "search": "12 relaxations at neighbouring places, 16 NEBs and 24 saddles", "hops": [{"hop": "the vacancy moves", "saddles_on_the_way": 1, "film's_change": {"furthest_move": "O by 1.83 Å", "move_over_0.5_Å": "2 O", "bonds_broken": "2 In–O and 1 Zn–O", "bonds_made": "3 In–O"}, "saddle": {"its_unstable_mode_moves_most": "O", "moving_O's_metals": "Zn at 1.89 Å (4 O), In at 2.22 Å (5 O), In at 2.56 Å (6 O)", "atoms_within_3.5_Å_of_the_moving_O_xyz": "O 0.00 0.00 0.00; Zn 1.01 1.21 1.04; In -1.87 -0.98 0.68; In -1.53 1.81 -0.97; In 1.64 0.46 -2.04; O -2.37 -0.10 -1.23; In 2.35 -1.19 0.68; O 1.83 -0.13 2.35; O 0.41 2.23 -1.97; O 2.57 1.57 -0.32; O -0.77 -2.20 1.98; Zn 0.01 -3.15 -0.08; O 0.00 -0.39 -3.16; O 2.85 -1.22 -1.34; O -1.99 -2.73 -0.58; O 0.67 2.61 2.20; Zn 0.43 -1.21 3.25", "imaginary_wavenumber_cm⁻¹": 132}, "end": {"metals_about_the_emptied_site": "In3Zn"}, "end_over_the_start_eV": {"r²SCAN": 0.07, "HSE06": 0.09, "DD-PBE0": 0.09, "HISS": 0.06, "HSE06, relaxed": 0.1}, "barrier_eV": {"r²SCAN": 0.29, "HSE06": 0.32, "DD-PBE0": 0.32, "HISS": 0.33, "HSE06, relaxed": 0.32}, "barrier's_range_across_methods": {"eV": 0.05, "percent_of_their_mean": 14}, "zero-point_change_eV": -0.01, "rates": {"100 °C": {"prefactor_THz": 20.0, "log10_of_the_rate_per_second": {"r²SCAN": 9.4, "HSE06": 9.0, "DD-PBE0": 9.0, "HISS": 8.8, "HSE06, relaxed": 9.0}, "range_in_decades": 0.6}, "250 °C": {"prefactor_THz": 20.0, "log10_of_the_rate_per_second": {"r²SCAN": 10.5, "HSE06": 10.2, "DD-PBE0": 10.2, "HISS": 10.1, "HSE06, relaxed": 10.3}, "range_in_decades": 0.4}, "400 °C": {"prefactor_THz": 20.0, "log10_of_the_rate_per_second": {"r²SCAN": 11.2, "HSE06": 10.9, "DD-PBE0": 10.9, "HISS": 10.8, "HSE06, relaxed": 10.9}, "range_in_decades": 0.3}}}, {"hop": "the vacancy moves", "saddles_on_the_way": 1, "film's_change": {"furthest_move": "O by 1.91 Å", "move_over_0.5_Å": "4 O, 1 In and 1 Zn", "bonds_broken": "2 In–O and 3 Zn–O", "bonds_made": "3 In–O and 1 Zn–O"}, "saddle": {"its_unstable_mode_moves_most": "O", "moving_O's_metals": "Zn at 1.89 Å (4 O), Zn at 1.90 Å (4 O), In at 2.10 Å (5 O)", "atoms_within_3.5_Å_of_the_moving_O_xyz": "O 0.00 0.00 0.00; Zn 1.25 0.61 -1.29; Zn -1.31 -1.37 0.14; In -1.19 1.39 1.03; O -1.91 -0.55 1.81; O 1.69 2.29 -0.24; In 2.40 -0.71 1.46; O 2.87 -0.16 -0.52; O -0.54 -3.14 0.24; O -1.41 2.90 -0.42; O 1.14 0.47 -3.21; O -2.61 -1.89 -1.29", "imaginary_wavenumber_cm⁻¹": 74}, "end": {"metals_about_the_emptied_site": "In2Zn2"}, "end_over_the_start_eV": {"r²SCAN": 0.07, "HSE06": 0.08, "DD-PBE0": 0.08, "HISS": 0.06, "HSE06, relaxed": 0.09}, "barrier_eV": {"r²SCAN": 0.41, "HSE06": 0.44, "DD-PBE0": 0.44, "HISS": 0.38, "HSE06, relaxed": 0.44}, "barrier's_range_across_methods": {"eV": 0.07, "percent_of_their_mean": 16}, "zero-point_change_eV": 0.02, "rates": {"100 °C": {"prefactor_THz": 1.0, "log10_of_the_rate_per_second": {"r²SCAN": 6.4, "HSE06": 6.0, "DD-PBE0": 6.0, "HISS": 6.9, "HSE06, relaxed": 6.0}, "range_in_decades": 0.9}, "250 °C": {"prefactor_THz": 1.1, "log10_of_the_rate_per_second": {"r²SCAN": 8.1, "HSE06": 7.8, "DD-PBE0": 7.8, "HISS": 8.4, "HSE06, relaxed": 7.8}, "range_in_decades": 0.6}, "400 °C": {"prefactor_THz": 1.2, "log10_of_the_rate_per_second": {"r²SCAN": 9.0, "HSE06": 8.8, "DD-PBE0": 8.8, "HISS": 9.2, "HSE06, relaxed": 8.8}, "range_in_decades": 0.5}}}, {"hop": "the vacancy moves", "saddles_on_the_way": 1, "film's_change": {"furthest_move": "O by 1.60 Å", "move_over_0.5_Å": "3 O and 2 Zn", "bonds_broken": "1 In–O and 3 Zn–O", "bonds_made": "2 In–O and 2 Zn–O"}, "saddle": {"its_unstable_mode_moves_most": "O", "moving_O's_metals": "Zn at 1.95 Å (4 O), Zn at 2.00 Å (5 O), Zn at 2.02 Å (4 O), Zn at 2.23 Å (4 O), In at 2.61 Å (6 O)", "atoms_within_3.5_Å_of_the_moving_O_xyz": "O 0.00 0.00 0.00; Zn -1.66 0.76 0.68; Zn 1.11 -1.57 0.54; Zn 1.31 0.52 -1.45; Zn 0.81 1.86 0.92; In -1.29 -1.33 -1.84; O 2.67 -0.54 -0.28; O -2.59 0.12 -0.91; O 1.40 2.32 -0.88; O 0.02 -2.75 -0.85; O -0.91 2.43 1.51; O -0.20 -2.14 2.13; O 1.33 -0.85 -2.78; O -2.25 0.10 2.40; In -1.42 -3.04 0.76; In -0.40 -0.52 3.40; O 2.40 1.53 2.01", "imaginary_wavenumber_cm⁻¹": 70}, "end": {"metals_about_the_emptied_site": "InZn3"}, "end_over_the_start_eV": {"r²SCAN": 0.29, "HSE06": 0.34, "DD-PBE0": 0.34, "HISS": 0.42, "HSE06, relaxed": 0.34}, "barrier_eV": {"r²SCAN": 0.47, "HSE06": 0.54, "DD-PBE0": 0.54, "HISS": 0.65, "HSE06, relaxed": 0.54}, "barrier's_range_across_methods": {"eV": 0.18, "percent_of_their_mean": 33}, "zero-point_change_eV": -0.05, "rates": {"100 °C": {"prefactor_THz": 71.0, "log10_of_the_rate_per_second": {"r²SCAN": 7.5, "HSE06": 6.5, "DD-PBE0": 6.5, "HISS": 5.1, "HSE06, relaxed": 6.5}, "range_in_decades": 2.4}, "250 °C": {"prefactor_THz": 62.0, "log10_of_the_rate_per_second": {"r²SCAN": 9.2, "HSE06": 8.6, "DD-PBE0": 8.5, "HISS": 7.5, "HSE06, relaxed": 8.6}, "range_in_decades": 1.7}, "400 °C": {"prefactor_THz": 59.0, "log10_of_the_rate_per_second": {"r²SCAN": 10.2, "HSE06": 9.7, "DD-PBE0": 9.7, "HISS": 8.9, "HSE06, relaxed": 9.7}, "range_in_decades": 1.3}}}]}, {"charge": "0", "start": {"vacant_O_site_in_the_perfect_film": {"its_metals_(and_how_many_O_each_has)": "Zn at 1.96 Å (4 O), In at 2.12 Å (5 O), Zn at 2.21 Å (5 O), In at 2.26 Å (6 O)", "Bader_charge_e": -1.28, "electron's_potential_energy_over_the_mean_at_O_eV": 0.1}, "trapped_electrons": {"of_the_highest_filled_level": "In with 3 O has 15% (and gains 0.58 e), In with 4 O has 13% (and gains 0.53 e)", "closest_of_those_metals": "In–In at 2.66 Å, against 3.08 in the perfect film"}}, "search": "12 relaxations at neighbouring places, 11 NEBs and 13 saddles", "ionising": "It can give electrons to the conduction band. In r²SCAN the lowest such way found has its top 1.16 eV over the start. That is only an upper bound, and has no rate, since the band lies well over its true edge at this k-point.", "hops": "None with a converged saddle and its electrons trapped all the way was found within about 3.5 eV, which doesn't show that there is none.", "notes": ["Its first way out only rearranged the O about it, while its electrons stayed on the same two metals. The search went on past such minima, and counted them as its own site."]}], "note_on_the_runs": "A run of rough relaxations has up to four, with the time of all and the steps of the longest.", "run_times": ["rough r²SCAN relaxations of a search, in our DFT code, 6 runs (155 atoms): 153 to 299 s each on 8 vCPUs (AMD EPYC).", "rough r²SCAN bands, with their saddles and descents, in our DFT code, 27 runs (155 atoms): 93 to 2,222 s each on 8 vCPUs (AMD EPYC, Intel Xeon).", "r²SCAN saddle search and single point, in our DFT code, 4 runs (155 atoms): 288 to 668 s each on 8 vCPUs (Intel Xeon).", "single points in HSE06, DD-PBE0, HISS, with the search for lower states, in our DFT code, 6 runs (155 atoms): 36 to 39 s each on one H100.", "HSE06 saddle search and single point, in our DFT code, 3 runs (155 atoms): 24 to 28 s each on one H100.", "r²SCAN relaxation and single point, in our DFT code, 3 runs (155 atoms): 122 to 151 s each on 8 vCPUs (AMD EPYC).", "HSE06 relaxation and single point, in our DFT code, 3 runs (155 atoms): 19 to 22 s each on one H100.", "the whole cell's rough r²SCAN force constants, by finite differences, in our DFT code, 4 runs (155 atoms): 141 to 177 s each on one H100."]}